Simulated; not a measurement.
{"material": "Fm-3m PaAs(100) on P-4m2 HgCdTe₂(001) [zincblende (100)]", "family": "metals on semiconductors and insulators", "design": {"substrate": "HgCdTe2", "film": "PaAs", "fit": 1}, "method": "One abrupt interface between two stoichiometric slabs in vacuum, at 0 K, with the film strained to the substrate. Indices are on the axes of each space group's standard setting. Each crystal was relaxed beforehand in r²SCAN+rVV10 in VASP. The learned potential PET-MAD ranked its faces and endings, and with D3 chose the arrangement, and but for magnetic metals and some other magnets set the film's thinning and inner displacements and each slab's far face, which DFT holds as they are. r²SCAN+rVV10 in our DFT code (PAW, 480 eV, dipole correction) relaxed up to 6 Å on each side of the interface, and the same atoms of each slab alone, for up to three pairs of endings. The values are those of the pair with the highest work of separation less the cost of its two cuts, which is the potential's less what the bare slabs gain in DFT. Band edges are those of the unstrained bulk crystals in HSE06, plus any spin–orbit shift from r²SCAN in VASP, lined up by the atoms' potentials in each slab's middle, and followed to the interface along any field there.", "check_against_measurements": {"summary": "The barriers were compared with published measurements on 249 pairs, whatever face was measured and with a pair's two barriers related by its measured gap, and were 0.45 eV off for electrons and 0.53 for holes (root mean square), with the largest misses on wide gaps. Their differences between two substrates under one metal beat predicting none, though for electrons only narrowly without the gaps of over 5 eV, but those between two metals on one substrate didn't: they were 0.44 eV off against 0.38, though 70% of those measured at 0.2 eV or more had the right sign. The works were compared with those of 62 pairs, mostly from liquid drops on ceramics or glass and then raised by 28% (the median by which the solid metals' calculated surface energies exceed their liquids' measured surface tensions), and were 0.76 J/m² too high on average, most of all on nitrides, SiC and diamond, and their differences were worse than predicting none (1.04 against 0.54 J/m²). The dipole is unchecked. Where two metals' barriers were calculated to differ by 0.65 eV or more, the measured difference was typically a third of that, so a ranking of metals is the calculation's, and may not hold in real contacts. The 25 electron barriers that were calculated at 0.6 eV or less, with 1.5 eV or more for holes, were 0.5 eV too low on average. About a fifth of the library was added after this comparison: most of its magnets, ordered alloys and semimetals, every crystal of over 24 atoms, and those with Pr, Nd or a noble gas. Eleven electron barriers with those metals, seven of them Cr's, were then 0.77 eV off, or 0.43 without Cr on BN, which was 2.2 eV too low. Three more were stopped unfinished.", "properties": {"electron barrier": {"bar": "missed, with an error in a change of substrate of 0.63 eV, against a bar of 0.40 and 1.31 for predicting no change", "least_change_taken_as_resolved": "0.65 eV"}, "hole barrier": {"bar": "missed, with an error in a change of substrate of 0.80 eV, against a bar of 0.40 and 1.71 for predicting no change", "least_change_taken_as_resolved": "0.8 eV"}}, "failed": {"a barrier's change between two metals on one substrate": "an error of 0.44 eV, against a bar of 0.40 and 0.38 for predicting no change", "work of separation": "an error in a change of 1.04 J/m², against a bar of 0.45 and 0.54 for predicting no change"}}, "warnings": ["Spin–orbit coupling may close or invert HgCdTe₂'s gap, which these edges don't allow for, so they may be out by a few tenths of an eV.", "Under this face, HgCdTe₂'s ordered cell has planes with unlike shares of Hg and Cd, where a random alloy's are alike. So its bare levels and the values belong to this ordering and ending, and needn't be the alloy's.", "HgCdTe₂ is a small ordered cell, which stands for a crystal whose mixed atoms are usually disordered. Its gap and band edges may differ from a random one's by a few tenths of an eV.", "Nothing tests how far the two crystals would react in time, or whether this interface could be grown. Other faces, endings or oxygen contents can give very different values."], "caution": "Some of these results are doubtful; see the notes after them.", "substrate": {"formula": "HgCdTe2", "space_group": "P-4m2", "lattice_lengths_A": [4.609, 4.609, 6.555], "face": "(001)", "cells_in_the_ending": 2, "outer_planes_before_relaxing": "Hg, Te₂ at 1.6 Å", "on_the_relaxed_bare_face": "each element's outermost atom lies at a depth of 0.0 Å for Hg, 0.1 Å for Te and 1.8 Å for Cd", "hse06_gap_eV": 0.43, "r2scan_rvv10_gap_without_spin_orbit_coupling_eV": 0.29, "spin_orbit_coupling_included": true, "bare_ionisation_energy_eV": 5.04, "bare_electron_affinity_eV": 4.6}, "film": {"formula": "PaAs", "space_group": "Fm-3m", "lattice_lengths_A": [5.767, 5.767, 5.767], "face": "(100)", "cells_in_the_ending": 1, "outer_planes_before_relaxing": "PaAs, PaAs at 2.9 Å", "on_the_relaxed_bare_face": "each element's outermost atom lies at a depth of 0.0 Å for As and 0.4 Å for Pa", "note": "The lattice lengths are the unstrained crystal's, and the bare levels the strained film's.", "bare_work_function_eV": 3.31}, "fit": "5 cells of PaAs(100) on 4 of HgCdTe₂(001), with [031] along [010], in 85.0 Å² and 104 atoms; the film is strained by +1.1% and +1.1% in the plane and −0.1% along its normal", "values": {"electron_barrier_eV": -0.28, "hole_barrier_eV": 0.71, "work_of_separation_J_per_m2": 0.98, "shortest_distance_across_A": 3.05, "interface_dipole_eV": -1.01}, "standard_errors": {"electron_barrier_eV": 0.28, "hole_barrier_eV": 0.28, "interface_dipole_eV": 0.28}, "definitions": {"electron_barrier_eV": "The substrate's conduction edge less the Fermi level.", "hole_barrier_eV": "The Fermi level less the substrate's valence edge.", "work_of_separation_J_per_m2": "The energy to part the interface into two relaxed slabs, with the film still strained.", "shortest_distance_across_A": "The shortest distance between an atom of the substrate and one of the film.", "interface_dipole_eV": "How far joining raises the film's levels against the substrate's, from where a common vacuum level puts them.", "standard_errors": "Rough allowances for tied endings, a field in a slab, charge in r²SCAN's bands or a semimetal's gap on the k-mesh. They aren't statistical, and leave out the method's own error."}, "search": ["the learned potential PET-MAD, with D3's dispersion, relaxed 32 placings, and has a work of separation of 1.01 J/m² for this one", "HgCdTe₂(001) is made neutral by a partly filled outer plane, and ends, before relaxing and in 2 cells of its face, in Hg, Te₂ at 1.6 Å", "PaAs ends, before relaxing and in one cell of its face, in PaAs, PaAs at 2.9 Å", "HgCdTe₂'s indices are on its ordered cell's axes, and its (001) is the (100) face of its parent zincblende"], "other_endings": [], "bonding": "shortest distance across 3.05 Å (As–Hg, the film's atom first); contacts within 1.17 times their covalent radii and 0.7 Å of both atoms' shortest: Pa–Te 5.9 per nm² at 3.06–3.69 Å, Pa–Hg 4.7 per nm² at 3.09–3.32 Å", "structure": {"cell_A": [[0.0, 9.218, 0.0], [-9.218, 0.0, 0.0], [0.0, 0.0, 48.0]], "symbols": "Hg Te Te Cd Cd Te Te Hg Hg Te Te Cd Cd Te Te Hg Hg Te Te Cd Cd Te Te Hg Hg Te Te Cd Cd Te Te Hg Hg Te Te Cd Cd Te Te Hg Hg Te Te Cd Cd Te Te Hg Hg Te Te Cd Cd Te Te Hg Hg Te Te Cd Cd Te Te Hg Pa As Pa As Pa As Pa As Pa As Pa As Pa As Pa As Pa As Pa As Pa As Pa As Pa As Pa As Pa As Pa As Pa As Pa As Pa As Pa As", "substrate_atoms": 64, "positions_from_the_learned_potential_A": [[-9.22, 0.0, 6.61], [-9.22, 6.58, 6.71], [-0.0, 2.63, 6.73], [-6.91, 2.3, 8.42], [-6.92, 6.9, 8.42], [-6.9, 4.6, 10.05], [-2.32, 4.6, 10.05], [0.0, 0.0, 11.7], [0.0, 4.61, 11.7], [-0.0, 6.91, 13.34], [0.0, 2.3, 13.34], [-6.91, 2.3, 14.98], [-6.91, 6.91, 14.98], [-6.91, 4.61, 16.61], [-2.3, 4.61, 16.61], [0.0, 0.0, 18.25], [0.0, 4.61, 18.25], [-0.0, 6.91, 19.9], [0.0, 2.3, 19.9], [-6.91, 2.3, 21.53], [-6.91, 6.91, 21.53], [-6.91, 4.61, 23.16], [-2.3, 4.61, 23.16], [0.0, 0.0, 24.81], [0.0, 4.61, 24.81], [-9.21, 6.88, 26.47], [-0.13, 2.29, 26.5], [-6.97, 2.22, 28.02], [-6.85, 6.85, 28.0], [-7.2, 4.52, 29.67], [-3.58, 5.02, 29.75], [-0.58, 3.32, 30.15], [-4.61, 4.61, 6.61], [-4.61, 1.98, 6.71], [-4.61, 7.24, 6.73], [-2.3, 6.91, 8.42], [-2.31, 2.3, 8.42], [-2.29, 9.21, 10.05], [-6.93, 9.21, 10.05], [-4.61, 4.61, 11.7], [-4.61, 0.0, 11.7], [-4.61, 2.3, 13.34], [-4.61, 6.91, 13.34], [-2.3, 6.91, 14.98], [-2.3, 2.3, 14.98], [-2.3, 0.0, 16.61], [-6.91, 0.0, 16.61], [-4.61, 4.61, 18.25], [-4.61, 0.0, 18.25], [-4.61, 2.3, 19.9], [-4.61, 6.91, 19.9], [-2.3, 6.91, 21.53], [-2.3, 2.3, 21.53], [-2.3, 0.0, 23.16], [-6.91, 0.0, 23.16], [-4.61, 4.61, 24.81], [-4.61, 0.0, 24.81], [-4.62, 2.32, 26.47], [-4.5, 6.95, 26.46], [-2.23, 6.97, 28.24], [-2.42, 2.51, 28.21], [-0.85, 8.79, 29.9], [-6.51, 9.15, 29.67], [-3.81, 0.95, 30.08], [-4.97, 3.0, 41.04], [-7.74, 3.92, 41.39], [-7.74, 3.94, 38.41], [-4.98, 3.03, 38.31], [-4.95, 3.02, 35.49], [-7.72, 3.95, 35.52], [-7.67, 3.98, 32.64], [-4.94, 2.97, 32.6], [-1.28, 4.85, 41.04], [-4.05, 5.76, 41.39], [-4.05, 5.79, 38.41], [-1.29, 4.87, 38.31], [-1.27, 4.85, 35.5], [-4.04, 5.79, 35.52], [-4.0, 5.73, 32.63], [-1.2, 4.93, 32.65], [-3.12, 8.53, 41.04], [-5.89, 0.23, 41.39], [-5.89, 0.26, 38.41], [-3.13, 8.56, 38.31], [-3.12, 8.56, 35.5], [-5.89, 0.26, 35.52], [-5.87, 0.25, 32.64], [-3.16, 8.46, 32.62], [-8.65, 1.16, 41.04], [-2.21, 2.07, 41.39], [-2.21, 2.1, 38.41], [-8.66, 1.18, 38.31], [-8.65, 1.18, 35.51], [-2.2, 2.1, 35.44], [-2.15, 2.04, 32.51], [-8.58, 1.24, 32.65], [-6.81, 6.69, 41.04], [-0.36, 7.6, 41.39], [-0.36, 7.63, 38.41], [-6.82, 6.71, 38.31], [-6.81, 6.71, 35.5], [-0.36, 7.63, 35.52], [-0.32, 7.69, 32.63], [-6.77, 6.73, 32.58]], "relaxed_positions_A": [[-9.22, 0.0, 6.61], [-9.22, 6.58, 6.71], [-0.0, 2.63, 6.73], [-6.91, 2.3, 8.42], [-6.92, 6.9, 8.42], [-6.9, 4.6, 10.05], [-2.32, 4.6, 10.05], [0.0, 0.0, 11.7], [0.0, 4.61, 11.7], [0.0, 6.91, 13.34], [0.0, 2.3, 13.34], [-6.91, 2.3, 14.98], [-6.91, 6.91, 14.98], [-6.91, 4.61, 16.61], [-2.3, 4.61, 16.61], [0.0, 0.0, 18.25], [0.0, 4.61, 18.25], [0.0, 6.91, 19.9], [0.0, 2.3, 19.9], [-6.91, 2.3, 21.53], [-6.91, 6.91, 21.53], [-6.91, 4.61, 23.16], [-2.3, 4.61, 23.16], [0.0, 0.0, 24.81], [0.0, 4.61, 24.81], [-9.23, 6.89, 26.46], [-0.16, 2.3, 26.49], [-6.98, 2.22, 28.0], [-6.85, 6.84, 27.96], [-7.14, 4.53, 29.62], [-3.48, 4.95, 29.7], [-0.47, 3.3, 30.15], [-4.61, 4.61, 6.61], [-4.61, 1.98, 6.71], [-4.61, 7.24, 6.73], [-2.3, 6.91, 8.42], [-2.31, 2.3, 8.42], [-2.29, 9.21, 10.05], [-6.93, 9.21, 10.05], [-4.61, 4.61, 11.7], [-4.61, 0.0, 11.7], [-4.61, 2.3, 13.34], [-4.61, 6.91, 13.34], [-2.3, 6.91, 14.98], [-2.3, 2.3, 14.98], [-2.3, 0.0, 16.61], [-6.91, 0.0, 16.61], [-4.61, 4.61, 18.25], [-4.61, 0.0, 18.25], [-4.61, 2.3, 19.9], [-4.61, 6.91, 19.9], [-2.3, 6.91, 21.53], [-2.3, 2.3, 21.53], [-2.3, 0.0, 23.16], [-6.91, 0.0, 23.16], [-4.61, 4.61, 24.81], [-4.61, 0.0, 24.81], [-4.62, 2.31, 26.44], [-4.49, 6.94, 26.43], [-2.24, 7.02, 28.28], [-2.44, 2.57, 28.26], [-0.9, 8.91, 29.87], [-6.51, 9.13, 29.6], [-3.89, 0.98, 30.09], [-4.94, 3.0, 41.05], [-7.71, 3.91, 41.4], [-7.71, 3.94, 38.41], [-4.95, 3.02, 38.32], [-4.94, 3.02, 35.48], [-7.71, 3.94, 35.52], [-7.66, 3.99, 32.64], [-4.95, 2.98, 32.57], [-1.26, 4.84, 41.05], [-4.03, 5.75, 41.4], [-4.03, 5.78, 38.41], [-1.26, 4.86, 38.32], [-1.26, 4.86, 35.5], [-4.02, 5.79, 35.51], [-4.0, 5.72, 32.63], [-1.2, 4.92, 32.63], [-3.1, 8.53, 41.05], [-5.87, 0.22, 41.4], [-5.87, 0.25, 38.41], [-3.11, 8.55, 38.32], [-3.1, 8.55, 35.49], [-5.86, 0.25, 35.52], [-5.89, 0.23, 32.64], [-3.16, 8.46, 32.6], [-8.63, 1.15, 41.05], [-2.18, 2.07, 41.4], [-2.18, 2.09, 38.41], [-8.64, 1.18, 38.32], [-8.63, 1.17, 35.5], [-2.18, 2.1, 35.42], [-2.15, 2.05, 32.43], [-8.56, 1.23, 32.63], [-6.79, 6.68, 41.05], [-0.34, 7.6, 41.4], [-0.34, 7.62, 38.41], [-6.79, 6.71, 38.32], [-6.79, 6.7, 35.49], [-0.34, 7.63, 35.5], [-0.34, 7.7, 32.62], [-6.78, 6.72, 32.57]], "largest_force_eV_per_A": 0.025}, "notes_on_the_results": {"known_limit": "Against measurements of liquid metals on crystals with a gap, this method's works of separation did worse than predicting no change. They are those of ideal, clean faces, and can be many times the measured ones, above all on diamond, SiC and nitrides. ", "warnings": ["HgCdTe₂'s bare levels, and so the dipole, are those of its partly filled plane, and may be far from a real surface's. So may the line-up, where the crystals hardly bond.", "The Fermi level has reached r²SCAN's own conduction band, whose carriers hold it back, so the barriers are less sure. The edges are read just behind the relaxed atoms.", "A negative barrier's size isn't reliable, since the edges were corrected after the charge had settled, and the k-mesh misses the band's extremum. It means that there is little or no barrier, and that the other is about the gap.", "The joined cell has rearranged, moving an atom of Hg in HgCdTe₂ by 1.8 Å, and another search could end elsewhere.", "Alone, the slab of HgCdTe₂ has rearranged, moving an atom of Hg by 1.5 Å. Its bare levels are that slab's, and the work is measured against it."]}, "run_times": ["structure search with the learned potential PET-MAD and D3 (104 atoms): 170 s on 16 vCPUs (AMD EPYC).", "r²SCAN+rVV10 potentials and edges of a bulk crystal in our DFT code (4 atoms): 4 s on 16 vCPUs (AMD EPYC).", "HSE06 band edges of a bulk crystal in our DFT code (4 atoms): 8 s on 16 vCPUs (AMD EPYC).", "r²SCAN+rVV10 relaxation of a slab in our DFT code, 2 runs (40 to 104 atoms): 278 to 4,199 s each on 16 vCPUs (AMD EPYC, Intel Xeon).", "r²SCAN+rVV10 single point of a slab in our DFT code (104 atoms): 418 s on 60 vCPUs (AMD EPYC).", "r²SCAN+rVV10 relaxation of a slab in our DFT code (64 atoms): 181 s on 16 vCPUs (Intel Xeon).", "r²SCAN+rVV10 single point of a slab in our DFT code (64 atoms): 176 s on 16 vCPUs (AMD EPYC).", "r²SCAN+rVV10 single point of a slab in our DFT code (40 atoms): 163 s on 16 vCPUs (AMD EPYC)."]}